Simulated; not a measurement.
{"property": "local vibrational modes of a defect", "host": "silicon", "formula": "Si", "defect": "In on a site of Si paired with an interstitial O", "symbol": "In_Si–O_i", "charge": "0", "space_group_of_the_host": "Fd-3m", "series": ["Local modes of an interstitial O paired with another defect, in silicon", "Local modes of In_Si–O_i in silicon, by charge", "Local modes of In_Si–O_i(0) across hosts"], "method": "Every value is calculated by DFT, and not measured, in the plane-wave PAW program VASP 6.6.1, and is in the meta-GGA r²SCAN unless it's under another method's name. The cell has 216 sites, on the lattice of r²SCAN in our DFT code, with one mean-value k-point, a cutoff of 500 eV and the PAW files In_d, O_GW_new and Si. Each run began with a rough one in PBEsol. The form and spin that it starts from were the lowest at this charge in HSE06, in a search of many sites, shapes and spins in our DFT code, on an earlier build, in which this charge is stable for some Fermi levels. That leaves out states whose carrier spreads into the host's bands. Such a search misses a lower form in about 4% of cases. r²SCAN relaxed that start, and moved the light atom (O#1) by ±0.02 Å along three axes. The other force constants began as the perfect supercell's in r²SCAN, with guessed springs for new bonds. Those that a local mode needs were then calculated, by further moves along it, until at least 95% of it lay along calculated moves. That analysis is by our own code. To compare methods, r²SCAN, the screened hybrid HSE06 and the GGAs PBEsol and RPBE were each set to relax the defect in a cell of 64 sites with one k-point, and to move it there along the highest of those modes, up to three (only the highest of a degenerate set), allowing for a small change in their shape. All keep that one lattice. Each method's own would change its values. There is no dispersion term, spin–orbit coupling, temperature or zero-point expansion of the lattice.", "lab_check": "For modes of heavier atoms, r²SCAN passed a check against 45 measured lines in semiconductors, with none in an oxide. It found no mode for one. Its harmonic values of the rest were 2.0% off on average and 9% at worst, and its changes between defects in one host were 8% off, with the right sign in 269 of the 270 that were over 3%. HSE06 was about 2% off, and PBEsol and RPBE 3 to 4% too low. Over both H and heavier atoms, 45 isotope shifts were 4.6% off. Most of the measured lines were read in abstracts, reviews and tables, and no mode in a gap of the host's bands was among them.", "known_error": "In four defects in silicon, a 2×2×2 k-mesh changed the local modes in this cell by at most 1.3%. But it changed the two of H beside Pt by 6% and 25%, and H beside Ag didn't converge on it, so a defect with a deep level and a soft bond can be much further off. Harder PAW files at 950 eV changed 115 defects' modes by 0.5% on average and 7% at most. Moving every atom changed three defects' by at most 0.2%. A mode near a band's edge can count as local in one cell and not in another, and one can be missed if it's weakly localised, above all in a gap, or if it lies mostly on a displaced neighbour. Under 1,000 cm⁻¹ HSE06's values, which come from its forces, are now and then rough. ", "definitions": "A local mode here lies outside the perfect crystal's phonon bands (over 1% above their top, or in a gap and 2.5% clear of them), and has at least 30% of its kinetic energy on the light atoms and their neighbours. The defect's other atoms may have modes of their own, which are given apart, and only where they were calculated and lie over 2% above the bands. The point group is that of the atoms within about 3 Å of the defect, to 0.05 Å. Modes that it makes degenerate are given as one, at their mean, since the cell's shape and its k-points can split them, and can lower the point group too. Wavenumbers are harmonic unless they're called anharmonic, and are for each element's commonest isotope. Whether a mode shows in infrared absorption or Raman scattering isn't calculated. A light atom's force constants and own wavenumbers are with every other atom held, along its three principal axes, and aren't lines of a spectrum. Its quartiles are those of the wavenumbers among which its kinetic energy along that axis is shared once all atoms move. Inside the host's bands these are rough, since they rest mostly on the perfect crystal's force constants, and are no sharp lines. A small v is a vacancy.", "structure_in_r²SCAN": {"shape": "One O lies between the sites, with 2 Si at 1.62 to 1.63 Å. One In lies on a 4-fold site of Si, with 4 Si at 2.51 to 2.62 Å and 1 O at 2.91 Å. Those two atoms are 2.91 Å apart. Of the host's other atoms, these have drawn apart: Si–Si from 2.36 to 3.18 Å.", "point_group": "Cs", "atoms_Å": {"O#1": "0.000 0.000 0.000", "Si#2": "0.702 -0.699 1.286", "Si#3": "-1.023 1.032 -0.744", "In#4": "2.029 -2.017 -0.556"}, "largest_force_left_eV/Å": 0.008}, "electrons_in_r²SCAN": {"net_spin_μB": 1, "moments_in_the_atoms'_spheres_μB": {"Si#2": 0.11, "In#4": 0.1}, "least_gap_within_one_spin_at_the_k_point_eV": 0.43, "energies_of_other_net_spins_above_it_unrelaxed_with_64_sites_and_one_k_point_eV": {"3 μB": 1.22}}, "top_of_the_host's_phonon_bands_in_r²SCAN": "519 cm⁻¹, from the force constants of a perfect cell of 216 sites.", "local_modes": [{"r²SCAN_wavenumber_cm⁻¹": 1071, "degeneracy": 1, "lies": "106% above the host's phonon bands", "motion": "O#1 moves to and fro between Si#2 and Si#3, lengthening one distance as it shortens the other: an asymmetric stretch.", "shares_of_its_kinetic_energy": {"O#1": 0.79, "Si#2": 0.12, "Si#3": 0.09}, "moves_for_a_longest_of_1": {"O#1": "-0.53 0.54 -0.65", "Si#2": "0.11 -0.11 0.24", "Si#3": "0.16 -0.16 0.11"}, "changes_of_bonds_with_those_moves": {"O#1–Si#2": 1.27, "O#1–Si#3": -1.22}, "direction_of_O#1's_move": "6° from a ⟨111⟩ direction", "isotopes_in_r²SCAN": [{"change": "¹⁸O in place of ¹⁶O at O#1", "wavenumber_cm⁻¹": 1023, "shift_cm⁻¹": -48.3}], "by_method_with_64_sites_and_one_k_point_cm⁻¹": {"r²SCAN": 1054, "HSE06": 1070, "PBEsol": 1002, "RPBE": 993}, "methods'_range_as_%_of_their_mean": 7.5}, {"r²SCAN_wavenumber_cm⁻¹": 615, "degeneracy": 1, "lies": "18% above the host's phonon bands", "motion": "It's mostly a motion of other atoms, with under a tenth of its kinetic energy on O#1.", "shares_of_its_kinetic_energy": {"Si#3": 0.49, "Si#2": 0.42, "O#1": 0.06}, "moves_for_a_longest_of_1": {"O#1": "0.23 -0.24 -0.34", "Si#2": "0.37 -0.38 0.76", "Si#3": "-0.63 0.64 -0.45"}, "changes_of_bonds_with_those_moves": {"O#1–Si#2": 0.99, "O#1–Si#3": 1.14}, "isotopes_in_r²SCAN": [{"change": "¹⁸O in place of ¹⁶O at O#1", "wavenumber_cm⁻¹": 613, "shift_cm⁻¹": -2.1}], "by_method_with_64_sites_and_one_k_point_cm⁻¹": {"r²SCAN": 623, "HSE06": 627, "PBEsol": 603, "RPBE": 598}, "methods'_range_as_%_of_their_mean": 4.8}], "light_atoms_in_r²SCAN": [{"atom": "O#1", "neighbours_Å": {"Si#2": 1.623, "Si#3": 1.633}, "angle_between_them_°": 155, "principal_axes": [{"axis": "-0.53 0.54 -0.65", "force_constant_eV/Å²": 54.1, "own_wavenumber_cm⁻¹": 959, "quartiles_cm⁻¹": [1070, 1070, 1070]}, {"axis": "-0.46 0.46 0.76", "force_constant_eV/Å²": 3.12, "own_wavenumber_cm⁻¹": 230, "quartiles_cm⁻¹": [90, 160, 230]}, {"axis": "0.71 0.70 0.00", "force_constant_eV/Å²": 1.35, "own_wavenumber_cm⁻¹": 151, "quartiles_cm⁻¹": [70, 70, 190]}]}], "bonds_by_method_with_64_sites_and_one_k_point_Å": {"mean from O#1 to Si#2 and Si#3": {"r²SCAN": 1.631, "HSE06": 1.627, "PBEsol": 1.646, "RPBE": 1.651}}, "host_crystal": {"primitive_cell_Å": ["0.0000 2.7221 -2.7221", "-2.7221 -2.7221 0.0000", "0.0000 2.7221 2.7221"], "supercell_matrices": {"216 sites": [[-3, -6, -3], [-3, 0, 3], [-3, 0, -3]], "64 sites": [[-2, -4, -2], [-2, 0, 2], [-2, 0, -2]]}}, "run_times": ["r²SCAN relaxation, force constants and local modes, in VASP, in the main cell (217 atoms): 7,927 s on 32 vCPUs (AMD EPYC).", "r²SCAN relaxation and displacements, in VASP, in the small cell (65 atoms): 1,714 s on 16 vCPUs (AMD EPYC).", "HSE06 relaxation and displacements, in VASP, in the small cell (65 atoms): 1,118 s on 32 vCPUs (AMD EPYC).", "PBEsol relaxation and displacements, in VASP, in the small cell (65 atoms): 399 s on 16 vCPUs (Intel Xeon).", "RPBE relaxation and displacements, in VASP, in the small cell (65 atoms): 303 s on 16 vCPUs (AMD EPYC).", "r²SCAN single point at another spin, in VASP, in the small cell (65 atoms): 79 s on 16 vCPUs (AMD EPYC)."]}